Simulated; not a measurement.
{"material": "F-43m BAs(110) on Cmce KO(110)", "family": "junctions of semiconductors and insulators", "design": {"substrate": "KO", "film": "BAs", "fit": 1}, "method": "One abrupt interface between two stoichiometric slabs in vacuum, at 0 K, with the film strained to the substrate. Indices are on the axes of each space group's standard setting. Each crystal was relaxed beforehand in r²SCAN+rVV10 in VASP. The learned potential PET-MAD ranked its faces and endings, and with D3 chose the arrangement, and but for magnetic metals and some other magnets set the film's thinning and inner displacements and each slab's far face, which DFT holds as they are. r²SCAN+rVV10 in our DFT code (PAW, 480 eV, dipole correction) relaxed up to 6 Å on each side of the interface, and the same atoms of each slab alone, for up to three pairs of endings. The values are those of the pair with the highest work of separation less the cost of its two cuts, which is the potential's less what the bare slabs gain in DFT. Band edges are those of the unstrained bulk crystals in HSE06, plus any spin–orbit shift from r²SCAN in VASP, lined up by the atoms' potentials in each slab's middle, and followed to the interface along any field there.", "check_against_measurements": {"summary": "The valence offsets were compared with published measurements on 103 pairs, whatever face was measured, and the conduction offsets on 40, many of them derived from measured gaps. They were 0.91 and 0.93 eV off (root mean square). Half of the valence offsets were within 0.38 eV, but 19 missed by over 1 eV, and the worst by 3.9 eV. Sorted afterwards, those with a face that is said to be made neutral by a partly filled plane, or with a warning of a field, did no better than predicting no change, and those with a gap of over 6 eV were about 1.2 eV off. The work and the dipole are unchecked. About a fifth of the library was added after this comparison: most of its magnets, ordered alloys and semimetals, every crystal of over 24 atoms, and those with Pr, Nd or a noble gas.", "properties": {"valence offset": {"bar": "missed, with a mean error in a change of 0.92 eV, against a bar of 0.35 and 1.76 for predicting no change", "least_change_taken_as_resolved": "0.95 eV"}, "conduction offset": {"bar": "missed, with a mean error in a change of 0.70 eV, against a bar of 0.35 and 1.42 for predicting no change", "least_change_taken_as_resolved": "0.95 eV"}}}, "known_limit": "Our DFT code often warns that a k-mesh, which is shifted off Γ, lacks the crystal's symmetry. For 107 bulk crystals with that warning, the HSE06 gaps were within 0.1 eV of VASP's. Its effect on the slabs is untested.", "warnings": ["Nothing tests how far the two crystals would react in time, or whether this interface could be grown. Other faces, endings or oxygen contents can give very different values."], "caution": "Some of these results are doubtful; see the notes after them.", "substrate": {"formula": "KO", "space_group": "Cmce", "lattice_lengths_A": [6.664, 6.911, 6.423], "face": "(110)", "cells_in_the_ending": 1, "outer_planes_before_relaxing": "KO, KO at 0.9 Å, KO at 2.4 Å", "on_the_relaxed_bare_face": "each element's outermost atom lies at a depth of 0.0 Å for K and 0.2 Å for O", "hse06_gap_eV": 4.24, "r2scan_rvv10_gap_without_spin_orbit_coupling_eV": 2.93, "spin_orbit_coupling_included": false, "bare_ionisation_energy_eV": 3.61, "bare_electron_affinity_eV": -0.63}, "film": {"formula": "BAs", "space_group": "F-43m", "lattice_lengths_A": [4.78, 4.78, 4.78], "face": "(110)", "cells_in_the_ending": 1, "outer_planes_before_relaxing": "BAs, BAs at 1.7 Å", "on_the_relaxed_bare_face": "each element's outermost atom lies at a depth of 0.0 Å for As and 0.6 Å for B", "note": "The lattice lengths are the unstrained crystal's, and the bare levels the strained film's.", "hse06_gap_eV": 1.75, "r2scan_rvv10_gap_without_spin_orbit_coupling_eV": 1.34, "spin_orbit_coupling_included": true, "bare_ionisation_energy_eV": 5.27, "bare_electron_affinity_eV": 3.52}, "fit": "2 cells of BAs(110) on 1 of KO(110), with [001] along [1-10], in 30.8 Å² and 88 atoms; the film is strained by +0.4% and −5.0% in the plane and +0.3% along its normal", "values": {"valence_offset_eV": 0.37, "conduction_offset_eV": -2.11, "work_of_separation_J_per_m2": 0.46, "shortest_distance_across_A": 3.03, "interface_dipole_eV": 2.03, "alignment": "straddling (type I), with the lower conduction edge in BAs and the higher valence edge in BAs"}, "standard_errors": {}, "definitions": {"valence_offset_eV": "The film's valence edge less the substrate's.", "conduction_offset_eV": "The film's conduction edge less the substrate's.", "work_of_separation_J_per_m2": "The energy to part the interface into two relaxed slabs, with the film still strained.", "shortest_distance_across_A": "The shortest distance between an atom of the substrate and one of the film.", "interface_dipole_eV": "How far joining raises the film's levels against the substrate's, from where a common vacuum level puts them."}, "search": ["the learned potential PET-MAD, with D3's dispersion, relaxed 32 placings, and has a work of separation of 0.64 J/m² for this one", "KO ends, before relaxing and in one cell of its face, in KO, KO at 0.9 Å, KO at 2.4 Å", "BAs ends, before relaxing and in one cell of its face, in BAs, BAs at 1.7 Å"], "other_endings": [], "bonding": "shortest distance across 3.03 Å (As–O, the film's atom first); contacts within 1.17 times their covalent radii and 0.7 Å of both atoms' shortest: As–K 13.0 per nm² at 3.34–3.77 Å", "structure": {"cell_A": [[4.8, 0.0, 0.0], [0.0, 6.424, 0.0], [0.0, 0.0, 56.0]], "symbols": "K O O K K O O K K O O K K O O K K O O K K O O K K O O K K O O K B As B As B As B As B As B As B As B As B As B As B As B As B As B As B As B As B As B As B As B As B As B As B As B As B As B As B As B As", "substrate_atoms": 32, "positions_from_the_learned_potential_A": [[3.7, 5.01, 6.66], [1.31, 5.95, 6.81], [2.22, 0.43, 7.6], [4.71, 1.61, 7.5], [1.43, 4.82, 9.12], [3.85, 3.65, 9.0], [4.71, 2.76, 9.88], [2.34, 1.62, 9.94], [3.91, 4.82, 11.46], [1.52, 5.98, 11.47], [2.4, 0.44, 12.32], [0.01, 1.61, 12.33], [1.6, 4.82, 13.86], [4.01, 3.66, 13.87], [0.09, 2.77, 14.72], [2.5, 1.61, 14.73], [4.09, 4.82, 16.25], [1.7, 5.98, 16.26], [2.58, 0.44, 17.12], [0.19, 1.61, 17.13], [1.77, 4.82, 18.65], [4.18, 3.66, 18.66], [0.27, 2.76, 19.47], [2.68, 1.61, 19.56], [4.27, 4.83, 21.07], [1.9, 5.96, 21.11], [2.76, 0.44, 21.94], [0.37, 1.57, 21.87], [1.9, 4.94, 23.71], [4.41, 3.67, 23.32], [0.51, 2.78, 24.07], [2.95, 1.85, 24.44], [2.82, 0.28, 48.78], [3.85, 5.1, 49.34], [0.13, 5.1, 47.48], [1.34, 0.28, 47.46], [2.53, 0.28, 45.75], [3.76, 5.1, 45.77], [0.13, 5.1, 44.08], [1.35, 0.28, 44.08], [2.53, 0.28, 42.38], [3.75, 5.1, 42.38], [0.13, 5.1, 40.69], [1.35, 0.28, 40.69], [2.53, 0.28, 38.99], [3.75, 5.1, 38.99], [0.13, 5.1, 37.3], [1.35, 0.28, 37.3], [2.53, 0.28, 35.6], [3.75, 5.1, 35.6], [0.13, 5.1, 33.91], [1.35, 0.28, 33.91], [2.53, 0.28, 32.21], [3.75, 5.1, 32.21], [0.13, 5.1, 30.53], [1.36, 0.29, 30.51], [2.54, 0.29, 28.81], [3.74, 5.1, 28.82], [0.39, 5.08, 27.48], [1.41, 0.28, 26.97], [2.82, 3.49, 48.78], [3.85, 1.88, 49.34], [0.13, 1.89, 47.48], [1.34, 3.49, 47.46], [2.53, 3.49, 45.75], [3.76, 1.89, 45.77], [0.13, 1.89, 44.08], [1.35, 3.49, 44.08], [2.53, 3.49, 42.38], [3.75, 1.89, 42.38], [0.13, 1.89, 40.69], [1.35, 3.49, 40.69], [2.53, 3.49, 38.99], [3.75, 1.89, 38.99], [0.13, 1.89, 37.3], [1.35, 3.49, 37.3], [2.53, 3.49, 35.6], [3.75, 1.89, 35.6], [0.13, 1.89, 33.91], [1.35, 3.49, 33.91], [2.53, 3.49, 32.21], [3.75, 1.89, 32.21], [0.13, 1.89, 30.53], [1.35, 3.5, 30.52], [2.53, 3.5, 28.83], [3.74, 1.9, 28.82], [0.4, 1.9, 27.47], [1.44, 3.5, 26.97]], "relaxed_positions_A": [[3.7, 5.01, 6.66], [1.31, 5.95, 6.81], [2.22, 0.43, 7.6], [4.71, 1.61, 7.5], [1.43, 4.82, 9.12], [3.85, 3.65, 9.0], [4.71, 2.76, 9.88], [2.34, 1.62, 9.94], [3.91, 4.82, 11.46], [1.52, 5.98, 11.47], [2.4, 0.44, 12.32], [0.01, 1.61, 12.33], [1.6, 4.82, 13.86], [4.01, 3.66, 13.87], [0.09, 2.77, 14.72], [2.5, 1.61, 14.73], [4.09, 4.82, 16.25], [1.7, 5.98, 16.26], [2.58, 0.44, 17.12], [0.19, 1.61, 17.13], [1.77, 4.82, 18.65], [4.18, 3.66, 18.66], [0.27, 2.76, 19.49], [2.69, 1.6, 19.55], [4.28, 4.8, 21.08], [1.9, 5.95, 21.14], [2.77, 0.43, 21.97], [0.38, 1.56, 21.85], [1.96, 4.91, 23.66], [4.45, 3.66, 23.44], [0.54, 2.73, 24.12], [2.96, 1.79, 24.37], [2.8, 0.31, 48.74], [3.83, 5.12, 49.31], [0.1, 5.13, 47.45], [1.31, 0.31, 47.43], [2.5, 0.31, 45.72], [3.73, 5.13, 45.74], [0.1, 5.13, 44.04], [1.33, 0.31, 44.04], [2.5, 0.31, 42.34], [3.73, 5.13, 42.34], [0.1, 5.13, 40.65], [1.33, 0.31, 40.65], [2.5, 0.31, 38.95], [3.73, 5.13, 38.95], [0.1, 5.13, 37.26], [1.33, 0.31, 37.26], [2.5, 0.31, 35.56], [3.73, 5.13, 35.56], [0.1, 5.13, 33.87], [1.33, 0.31, 33.87], [2.5, 0.31, 32.17], [3.73, 5.13, 32.17], [0.11, 5.13, 30.5], [1.33, 0.31, 30.46], [2.52, 0.31, 28.77], [3.72, 5.12, 28.78], [0.4, 5.1, 27.45], [1.41, 0.3, 26.92], [2.8, 3.52, 48.74], [3.83, 1.91, 49.31], [0.1, 1.91, 47.45], [1.31, 3.52, 47.43], [2.5, 3.52, 45.72], [3.73, 1.92, 45.74], [0.1, 1.92, 44.04], [1.33, 3.52, 44.04], [2.5, 3.52, 42.34], [3.73, 1.92, 42.34], [0.1, 1.92, 40.65], [1.33, 3.52, 40.65], [2.5, 3.52, 38.95], [3.73, 1.92, 38.95], [0.1, 1.92, 37.26], [1.33, 3.52, 37.26], [2.5, 3.52, 35.56], [3.73, 1.92, 35.56], [0.1, 1.92, 33.87], [1.33, 3.52, 33.87], [2.5, 3.52, 32.17], [3.73, 1.92, 32.17], [0.11, 1.92, 30.49], [1.33, 3.52, 30.47], [2.5, 3.53, 28.78], [3.72, 1.92, 28.77], [0.39, 1.92, 27.41], [1.44, 3.52, 26.9]], "largest_force_eV_per_A": 0.021}, "notes_on_the_results": {"warnings": ["The slab of KO carries a field, by which its levels are put 0.17 eV higher at the interface than in its middle. The values are less sure for that.", "Alone, the slab of BAs has states deep in its gap, as a face that isn't fully reconstructed does. Its bare levels, the dipole and the work may therefore be far from a real surface's, and so may the line-up where the crystals hardly bond."]}, "run_times": ["structure search with the learned potential PET-MAD and D3 (88 atoms): 217 s on 16 vCPUs (AMD EPYC).", "r²SCAN+rVV10 potentials and edges of a bulk crystal in our DFT code, 2 runs (2 to 8 atoms): 4 s each on 16 vCPUs (AMD EPYC).", "HSE06 band edges of a bulk crystal in our DFT code, 2 runs (2 to 8 atoms): 7 to 8 s each on 16 vCPUs (AMD EPYC, Intel Xeon).", "r²SCAN+rVV10 relaxation of a slab in our DFT code, 3 runs (32 to 88 atoms): 27 to 505 s each on 16 vCPUs (AMD EPYC, Intel Xeon).", "r²SCAN+rVV10 single point of a slab in our DFT code, 3 runs (32 to 88 atoms): 25 to 740 s each on 16 vCPUs (Intel Xeon)."]}